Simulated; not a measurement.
{"formula": "Fr2LiPS4", "space_group": "Fddd", "property": "Bader charges", "method": {"name": "r²SCAN+rVV10, with Bader's analysis of the density", "program": "our DFT code", "known_error": "In our tests on over 100 crystals, our DFT code's and VASP's mean charges of an element differed by 0.01 e in the median, and by about 0.3 e at most, in perchlorates, where our DFT code's match a calculation with all the electrons."}, "notes": ["A Bader charge is not an oxidation state: in a salt it's usually smaller, and in an alloy it also counts how the atoms share the space.", "Our own script averages the atoms' charges, and gives any maximum of the density on a bond between two like atoms of a non-metal or metalloid to those atoms.", "The values leave out spin–orbit coupling.", "The remaining notes are on the crystal's structure and ground state.", "Nearly all the compounds of Fr from which the hull is built are copies of like elements' compounds, so a missing competing phase is likelier than usual.", "The gap in r²SCAN+rVV10 is typically 20 to 30% too narrow, by our tests."], "values": {"mean_charges_e": {"Fr": 0.84, "Li": 0.87, "P": 1.56, "S": -1.03}, "mean_basin_volumes_Å3": {"Fr": 43.7, "Li": 3.4, "P": 10.2, "S": 35.3}}, "structure": {"origin_choice": 2, "cell": {"a": 5.835, "b": 13.559, "c": 24.576}, "sites": [["Fr", "16g", 0.125, 0.125, 0.3006], ["Li", "8a", 0.125, 0.125, 0.125], ["P", "8b", 0.125, 0.125, 0.625], ["S", "32h", 0.0821, 0.2888, 0.8271]], "relaxed_in": "r²SCAN+rVV10", "starting_structure": "a guess, made by putting other elements into another crystal's structure, with its cell estimated from like compounds, by learned potentials and a fit to DFT's volumes"}, "ground_state": {"method": "r²SCAN+rVV10", "program": "our DFT code", "energy_above_hull_meV_per_atom": 0, "magnetic_order": "none"}, "run_times": {"this_property": ["Our DFT code, r²SCAN+rVV10 single point with Bader charges (16 atoms, 80 k-points): 31 s on 16 vCPUs (Intel Xeon)."]}}